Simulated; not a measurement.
{"formula": "FrAgGeF6", "space_group": "P312", "property": "effective masses", "method": {"name": "r²SCAN without spin–orbit coupling or phonons, as the bare bands' conductivity masses, averaged over each edge's carriers at 300 K", "program": "The DFT code and BoltzTraP2 26.3.1"}, "notes": ["A carrier's mass is the harmonic mean over directions.", "The distance to the next band is the least at one k-point, among the states within 0.1 eV of the edge.", "A density-of-states mass gives the effective density of states at 300 K, and can lie under the conductivity mass where a band isn't parabolic.", "Spin–orbit coupling on its heavy atoms can change the masses markedly.", "Spin–orbit coupling splits a degenerate valence top, and can make the holes' density-of-states mass lighter.", "Values are capped at 50 mₑ. A heavier mass is only rough, and the interpolation's noise can make it far too light.", "Coordinates of k are in the reciprocal axes of the conventional cell.", "The remaining notes are on the crystal's structure and ground state.", "Nearly all the compounds of Fr from which the hull is built are copies of like elements' compounds, so a missing competing phase is likelier than usual.", "r²SCAN puts Cu's and Ag's filled d levels too high, so such a compound's gap is typically 1 to 2 eV too narrow, and can close.", "With spin–orbit coupling a gap in r²SCAN is usually too narrow, so it needn't be nearer the real one than the gap without."], "caution": "Some of these results are doubtful; see the notes after them.", "structure": {"cell": {"a": 5.91, "c": 6.176}, "sites": [["Fr", "1a", 0, 0, 0], ["Ag", "1d", "1/3", "2/3", 0.5], ["Ge", "1f", "2/3", "1/3", 0.5], ["F", "6l", 0.4207, 0.0795, 0.6687]], "relaxed_in": "r²SCAN", "starting_structure": "a guess, made by putting other elements into another crystal's structure, with its cell estimated from like compounds, by learned potentials and a fit to DFT's volumes"}, "values": {"electron_mass_mₑ": 0.59, "electron_masses_by_direction_mₑ": {"in the ab plane": 0.56, "along c": 0.67}, "electron_density_of_states_mass_mₑ": 0.59, "effective_density_of_conduction_states_at_300_K_per_cm3": 1.1e+19, "conduction_bottom_at": "Γ", "distance_to_the_next_conduction_band_eV": 3.38, "hole_mass_mₑ": 48, "hole_masses_by_direction_mₑ": {"in the ab plane": 32, "along c": "over 50"}, "hole_density_of_states_mass_mₑ": 35, "effective_density_of_valence_states_at_300_K_per_cm3": 5.2e+21, "valence_top_at": "Γ", "distance_to_the_next_valence_band_eV": 0.0}, "ground_state": {"method": "r²SCAN", "program": "dft", "energy_above_hull_meV_per_atom": 23, "magnetic_order": "none"}, "notes_on_the_results": {"notes": ["Holes, whose edge lies at Γ: 32.2 mₑ in the ab plane and 1600 along c, with a harmonic mean of 47.8. Their density-of-states mass, with all bands and valleys, is 34.9 mₑ. Two bands meet at the edge, to within 5 meV.", "With spin–orbit coupling the valence top is at a point near k = (0, 0, 0.23), so the holes' masses may differ from these."], "on_the_method": {"known_error": "We have no test on bands as narrow as its holes', whose masses depend strongly on the functional, and whose real carriers often hop as small polarons, while in our tests the electrons' masses of 12 semiconductors were 8% off HSE06's."}}, "run_times": {"this_property": ["r²SCAN single point with band energies, 4 runs (9 atoms, 4×4×4 k-mesh): from 7 s (bands at 1 k-point) to 14 s (bands at 50 k-points) on 4 vCPUs (AMD EPYC), summing to 47 s.", "r²SCAN single point with band energies, 2 runs (9 atoms, 4×4×4 k-mesh, bands at 320 k-points): 12 to 22 s each on 16 vCPUs.", "BoltzTraP2, band interpolation and Boltzmann transport (9 atoms, 3 bands, 107 irreducible k-points): 5 s on 4 vCPUs (AMD EPYC).", "Together these used 13 vCPU-minutes."]}}